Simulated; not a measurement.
{"property": "nucleation of a metal on a surface: a small cluster, flat against heaped", "metal": "Sb", "atoms": 6, "substrate": "bare cubic TaN(100), distorted", "series": ["Sb clusters on bare cubic TaN(100), distorted, by the number of atoms", "Clusters of 6 atoms on bare cubic TaN(100), distorted, by the metal", "Clusters of 6 Sb atoms, by the substrate"], "slab": "The slab was cut from the bulk crystal, with 3 atomic layers. The lowest is held at the bulk's places. Its cell has 96 atoms. Real cubic TaN has vacancies. This perfect, thin slab distorts, which in r²SCAN+rVV10 lifts one top N in four and lowers the energy by about 0.17 eV for each top Ta. That pattern is this cell's, not a measured one, and another functional or an adsorbate can change it. ", "method": "Plane-wave PAW DFT, with a dipole correction, a 3×3 k-mesh and 0.15 eV of Gaussian smearing, from which the energies are extrapolated to none. PBEsol (cutoff 510 eV) chose the structures. r²SCAN+rVV10 (510 eV) and RPBE (510 eV) relaxed those again wherever they give a value, with no wider search. All are on r²SCAN+rVV10's lattice. In the DFT code each final energy had a search for lower electronic states with collinear spins, which doesn't try every magnetic order. There is no spin–orbit, zero-point or thermal term, and no vibrations were calculated. The free atom is in each method's lowest state, which needn't be the real atom's.", "search": "The learned potentials PET-MAD-S v1.6.0 and PET-OMat-S v1.0.0 (with D3) and a third one relaxed 530 random, grown and altered starts, and any that split or came within 4.3 Å of its periodic image was dropped. PBEsol at 450 eV on a 2×2 k-mesh shifted off Γ began to relax 21 of their low structures, and went on with 5, of which 3 had the full settings. A potential also chose some of the relaxations' steps, but every structure here ends on DFT's own forces (at most 0.06 eV/Å, or 0.08 in the other relaxed methods). In r²SCAN+rVV10 and RPBE the lone adatom is a lower one, at another site or spin than the one that is printed, from a separate search for its diffusion in the same cell. The clusters had no such search, so that is left out of the agreement on the binding's sign.", "definitions": "A cluster is heaped if an atom sits on top of others, or stands over 1.2 Å above one and clearly further from the slab, so an upright one counts. Any other is called flat, and can be tilted, puckered or even three-dimensional. Either may be a saddle. One under which a bond of the slab has parted counts apart, as reacted. Reactions, alloying and defects weren't searched for. But for their difference, the energies are of the lower of flat and heaped, and a positive binding is a gain.", "known_errors": "This method missed our own marks against measurements. In r²SCAN+rVV10, dimers' binding on metals had a median error of 47% (0.09 eV; always guessing the measured median gives 34%), too strong in 6 of 14, with the right sign in 10 of 11 changes over 0.1 eV. Lone atoms' binding, nearly all on metals, had a median error of 26% (0.53 eV; always guessing the measured median gives 15%), too strong in 21 of 26, with the right sign in 48 of 62 changes over 0.1 eV. Whether the flat cluster of six is the lower gave the observed wetting in 50 of 59 pairs, and wrongly said 'wets' in 9 and 'does not wet' in 0, while guessing that metals alone are wetted gets 50. No nitride, silica or passivated face was among these. A search of twice the effort from another seed, on 25 random pairs of this sort, ended over 0.1 eV lower for 8 of 129 structures and as much higher for 1 (by at most 1.2 eV, or 11% of that one's binding against free atoms). It found 6 forms that the first hadn't, and missed 3. With a denser mesh (and a metal one layer thicker) or a wider sheet, the binding per atom of 12 clusters of four against free atoms moved by at most 0.09 eV (2%). Heaped less flat moved by at most 0.11 eV (10% of its mean size), but for one case whose new search missed the lowest heap, by 2.0 eV.", "doubts": ["Some of these results are doubtful; see the notes after them."], "energies_eV": {"heaped less flat, for the whole cluster (positive if flat is lower)": {"PBEsol": 0.78, "r²SCAN+rVV10": 1.0}, "binding per atom, against lone adatoms": {"PBEsol": 0.35, "r²SCAN+rVV10": 0.39, "RPBE": 0.49}, "binding of the last atom, against a lone adatom": {"PBEsol": 0.56, "r²SCAN+rVV10": 0.72, "RPBE": 0.76}, "binding per atom, against free atoms": {"PBEsol": 3.6, "r²SCAN+rVV10": 3.46, "RPBE": 2.81}, "binding against two clusters, of 4 and 2 atoms": {"PBEsol": 0.12, "r²SCAN+rVV10": 0.21, "RPBE": 0.19}, "binding against two clusters, of 3 and 3 atoms": {"PBEsol": 0.34, "r²SCAN+rVV10": 0.49, "RPBE": 0.48}}, "agreement_on_the_sign": {"heaped less flat, for the whole cluster (positive if flat is lower)": "all 2 methods agree"}, "changes_of_form": ["In RPBE the heaped cluster reacted with the surface."], "structures_in_PBEsol": {"surface_cell_ang": [[12.41, 0.0], [0.0, 12.41]], "flat": {"shape": "planar", "raised_atoms": 0, "distances_between_neighbours_ang": [2.85, 2.85, 2.94, 2.95, 2.97, 3.02, 3.42, 3.63], "each_atom's_nearest_in_the_slab_ang": ["Ta 2.83, Ta 3.04", "Ta 2.85, Ta 3.14, N 3.17", "Ta 2.92, Ta 2.95, N 3.18, N 3.34", "Ta 2.84, Ta 2.94, N 3.15", "Ta 2.87, Ta 3.05, N 3.23, N 3.29", "Ta 2.90, Ta 3.01, N 3.13"], "heights_over_the_clean_slab's_highest_atom_but_H_ang": [2.81, 2.41, 2.47, 2.38, 2.43, 2.43], "largest_move_of_a_slab_atom_but_H_ang": 0.78, "bader_charge_e": -1.36, "atoms'_Hirshfeld_moments_muB": [0.0, 0.0, 0.0, 0.0, 0.0, 0.0], "moment_of_the_cell_muB": 0.0, "work_function_eV": 4.38, "binding_within_the_cluster_lifted_off_and_frozen_eV": 11.35, "binding_of_that_frozen_cluster_to_the_slab_eV": 10.24, "distance_to_its_periodic_image_ang": 5.0, "atoms_from_its_middle_ang": ["Sb -0.54 -0.46 0.32", "Sb -2.13 2.02 -0.08", "Sb 1.49 1.66 -0.01", "Sb -3.92 -0.20 -0.11", "Sb 3.51 -0.46 -0.06", "Sb 1.59 -2.56 -0.06"], "nearest_slab_atoms_ang": ["Ta -1.85 -0.29 -2.18", "Ta -4.93 -0.29 -2.76", "Ta -1.81 2.76 -2.81", "Ta 4.37 -0.41 -2.80", "Ta 1.29 -3.48 -2.80", "Ta 1.27 2.61 -2.77", "Ta 1.27 -0.39 -2.12", "N 2.80 -1.88 -2.87", "N -3.34 1.18 -2.88", "N 2.84 1.14 -2.85", "N -3.31 -1.93 -2.81", "N -0.27 1.05 -2.79", "N -0.31 -1.83 -2.76"]}, "heaped": {"shape": "three-dimensional", "raised_atoms": 1, "distances_between_neighbours_ang": [2.82, 2.83, 2.86, 2.86, 2.88, 2.91, 3.19], "each_atom's_nearest_in_the_slab_ang": ["N 2.68, Ta 2.88, Ta 3.03", "Ta 2.90, N 2.97, Ta 3.06", "Ta 4.39", "Ta 2.91, Ta 3.06, N 3.24, N 3.29", "Ta 2.89, Ta 3.08, N 3.14", "Ta 2.91, Ta 3.02, N 3.03"], "heights_over_the_clean_slab's_highest_atom_but_H_ang": [2.12, 2.45, 4.07, 2.47, 2.44, 2.4], "largest_move_of_a_slab_atom_but_H_ang": 0.78, "bader_charge_e": -1.09, "atoms'_Hirshfeld_moments_muB": [0.0, 0.0, 0.0, 0.0, 0.0, 0.0], "moment_of_the_cell_muB": 0.0, "work_function_eV": 4.06, "binding_within_the_cluster_lifted_off_and_frozen_eV": 12.41, "binding_of_that_frozen_cluster_to_the_slab_eV": 8.39, "distance_to_its_periodic_image_ang": 6.6, "atoms_from_its_middle_ang": ["Sb -1.45 3.07 -0.54", "Sb 1.18 1.31 -0.20", "Sb -1.11 0.98 1.41", "Sb 0.46 -3.01 -0.19", "Sb 2.67 -1.13 -0.22", "Sb -1.76 -1.21 -0.26"], "nearest_slab_atoms_ang": ["N -1.17 3.94 -3.06", "Ta -2.79 2.36 -2.99", "Ta 3.47 -0.88 -2.98", "Ta 0.35 2.23 -2.83", "Ta -2.67 -0.83 -3.00", "Ta 0.42 -3.88 -2.97", "N 1.94 0.69 -3.01", "Ta 0.43 -0.80 -2.29", "N -1.12 -2.33 -3.00", "N 1.87 -2.30 -3.01", "N -1.12 0.68 -2.97"]}}, "lone_adatom": {"binding_against_the_free_atom_eV": {"PBEsol": 3.24, "r²SCAN+rVV10": 3.07, "RPBE": 2.32}, "in_PBEsol": {"each_atom's_nearest_in_the_slab_ang": ["N 2.21"], "heights_over_the_clean_slab's_highest_atom_but_H_ang": [1.79], "largest_move_of_a_slab_atom_but_H_ang": 0.2, "bader_charge_e": -0.16, "atoms'_Hirshfeld_moments_muB": [0.0], "moment_of_the_cell_muB": 0.0, "work_function_eV": 3.57}}, "free_atom's_unpaired_electrons": {"PBEsol": 3.0, "r²SCAN+rVV10": 3.0, "RPBE": 3.0}, "clean_slab_in_PBEsol": {"work_function_eV": 3.39}, "other_runs": "Those of the lone adatom, the clean slab and the other references are in this pair's record of two atoms, and each smaller cluster's in its own.", "notes_on_the_results": {"doubts": ["With 5 Sb a learned potential gave a lower structure that came too near its periodic image, such as an endless chain, so a larger cell may hold a lower and longer shape.", "The clean slab is magnetic in r²SCAN+rVV10, which may be an artefact, and the energies there include whatever of that magnetism the metal quenches."]}, "run_times": ["relaxations with a learned potential, and not DFT, 5 runs (102 atoms): 2 to 32 s each on one shared H100.", "search for a cluster's structures on the learned potential PET-MAD-S v1.6.0 (102 atoms): 602 s on 8 vCPUs (Intel Xeon).", "search for a cluster's structures on the learned potential PET-OMat-S v1.0.0 (102 atoms): 593 s on 8 vCPUs (AMD EPYC).", "PBEsol points of a first look at a cluster, in the DFT code, 9 runs (102 atoms): 101 to 202 s each on 8 vCPUs (AMD EPYC, AMD EPYC 9755, Intel Xeon).", "PBEsol points of a first look at a cluster (first steps chosen on PET-MAD-S v1.6.0, corrected to them), in the DFT code, 5 runs (102 atoms): 184 to 378 s each on 8 vCPUs (AMD EPYC 9755, Intel Xeon).", "PBEsol points of a first look at a cluster (first steps chosen on PET-OMat-S v1.0.0, corrected to them), in the DFT code, 7 runs (102 atoms): 135 to 320 s each on 8 vCPUs (AMD EPYC, AMD EPYC 9755).", "PBEsol points that relax a cluster, in the DFT code, 2 runs (102 atoms): 270 to 314 s each on 8 vCPUs (AMD EPYC 9755, Intel Xeon).", "PBEsol points that relax a cluster (first steps chosen on PET-MAD-S v1.6.0, corrected to them), in the DFT code, 2 runs (102 atoms): 294 to 418 s each on 8 vCPUs (AMD EPYC).", "PBEsol points that relax a cluster (first steps chosen on PET-OMat-S v1.0.0, corrected to them), in the DFT code (102 atoms): 334 s on 8 vCPUs (AMD EPYC).", "PBEsol points that relax a cluster, with the search for lower states, in the DFT code, 2 runs (102 atoms): 2,507 to 3,485 s each on 32 vCPUs (Intel Xeon).", "PBEsol points that relax a cluster, with the search for lower states (first steps chosen on PET-MAD-S v1.6.0, corrected to them), in the DFT code (102 atoms): 1,875 s on 32 vCPUs (AMD EPYC 9755).", "r²SCAN+rVV10 points that relax a cluster, with the search for lower states, in the DFT code (102 atoms): 3,512 s on 32 vCPUs (AMD EPYC).", "RPBE points that relax a cluster, with the search for lower states, in the DFT code (102 atoms): 5,204 s on 32 vCPUs (Intel Xeon).", "PBEsol single points of a cluster lifted off its slab, with the search for lower states, in the DFT code, 2 runs (6 atoms): 88 to 178 s each on 8 vCPUs (Intel Xeon).", "r²SCAN+rVV10 points that relax a cluster, with the search for lower states (first steps chosen on PET-MAD-S v1.6.0, corrected to them), in the DFT code (102 atoms): 4,585 s on 32 vCPUs (AMD EPYC).", "RPBE points that relax a cluster, with the search for lower states (first steps chosen on PET-MAD-S v1.6.0, corrected to them), in the DFT code (102 atoms): 1,848 s on 32 vCPUs (AMD EPYC)."]}